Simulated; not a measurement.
{"material": "P4₂/mnm TiO₂(100) on Fm-3m GeTe(100)", "family": "junctions of semiconductors and insulators", "design": {"substrate": "GeTe Fm-3m", "film": "TiO2", "fit": 1}, "method": "One abrupt interface between two stoichiometric slabs in vacuum, at 0 K, with the film strained to the substrate. Indices are on the axes of each space group's standard setting. Each crystal was relaxed beforehand in r²SCAN+rVV10 in VASP. The learned potential PET-MAD ranked its faces and endings, and with D3 chose the arrangement, and but for magnetic metals and some other magnets set the film's thinning and inner displacements and each slab's far face, which DFT holds as they are. r²SCAN+rVV10 in our DFT code (PAW, 480 eV, dipole correction) relaxed up to 6 Å on each side of the interface, and the same atoms of each slab alone, for up to three pairs of endings. The values are those of the pair with the highest work of separation less the cost of its two cuts, which is the potential's less what the bare slabs gain in DFT. Band edges are those of the unstrained bulk crystals in HSE06, plus any spin–orbit shift from r²SCAN in VASP, lined up by the atoms' potentials in each slab's middle, and followed to the interface along any field there.", "check_against_measurements": {"summary": "The valence offsets were compared with published measurements on 103 pairs, whatever face was measured, and the conduction offsets on 40, many of them derived from measured gaps. They were 0.91 and 0.93 eV off (root mean square). Half of the valence offsets were within 0.38 eV, but 19 missed by over 1 eV, and the worst by 3.9 eV. Sorted afterwards, those with a face that is said to be made neutral by a partly filled plane, or with a warning of a field, did no better than predicting no change, and those with a gap of over 6 eV were about 1.2 eV off. The work and the dipole are unchecked. About a fifth of the library was added after this comparison: most of its magnets, ordered alloys and semimetals, every crystal of over 24 atoms, and those with Pr, Nd or a noble gas.", "properties": {"valence offset": {"bar": "missed, with a mean error in a change of 0.92 eV, against a bar of 0.35 and 1.76 for predicting no change", "least_change_taken_as_resolved": "0.95 eV"}, "conduction offset": {"bar": "missed, with a mean error in a change of 0.70 eV, against a bar of 0.35 and 1.42 for predicting no change", "least_change_taken_as_resolved": "0.95 eV"}}}, "known_limit": "Our DFT code often warns that a k-mesh, which is shifted off Γ, lacks the crystal's symmetry. For 107 bulk crystals with that warning, the HSE06 gaps were within 0.1 eV of VASP's. Its effect on the slabs is untested.", "warnings": ["Spin–orbit coupling may close or invert GeTe's gap, which these edges don't allow for, so they may be out by a few tenths of an eV.", "Nothing tests how far the two crystals would react in time, or whether this interface could be grown. Other faces, endings or oxygen contents can give very different values."], "caution": "Some of these results are doubtful; see the notes after them.", "substrate": {"formula": "GeTe", "space_group": "Fm-3m", "lattice_lengths_A": [5.945, 5.945, 5.945], "face": "(100)", "cells_in_the_ending": 1, "outer_planes_before_relaxing": "GeTe, GeTe at 3.0 Å", "on_the_relaxed_bare_face": "each element's outermost atom lies at a depth of 0.0 Å for Te and 0.2 Å for Ge", "hse06_gap_eV": 0.28, "r2scan_rvv10_gap_without_spin_orbit_coupling_eV": 0.12, "spin_orbit_coupling_included": true, "bare_ionisation_energy_eV": 4.31, "bare_electron_affinity_eV": 4.03}, "film": {"formula": "TiO2", "space_group": "P4_2/mnm", "lattice_lengths_A": [4.587, 4.587, 2.957], "face": "(100)", "cells_in_the_ending": 1, "outer_planes_before_relaxing": "O, Ti at 0.9 Å, O at 1.8 Å, O at 2.3 Å", "on_the_relaxed_bare_face": "each element's outermost atom lies at a depth of 0.0 Å for O and 1.0 Å for Ti", "note": "The lattice lengths are the unstrained crystal's, and the bare levels the strained film's.", "hse06_gap_eV": 3.37, "r2scan_rvv10_gap_without_spin_orbit_coupling_eV": 2.21, "spin_orbit_coupling_included": false, "bare_ionisation_energy_eV": 8.33, "bare_electron_affinity_eV": 4.95}, "fit": "4 cells of TiO₂(100) on 3 of GeTe(100), with [001] along [001], in 53.0 Å² and 144 atoms; the film is strained by +0.5% and −2.8% in the plane and +1.7% along its normal", "values": {"valence_offset_eV": -3.28, "conduction_offset_eV": -0.19, "work_of_separation_J_per_m2": 0.29, "shortest_distance_across_A": 2.0, "interface_dipole_eV": 0.74, "alignment": "staggered (type II), with the lower conduction edge in TiO₂ and the higher valence edge in GeTe"}, "standard_errors": {"valence_offset_eV": 0.2, "conduction_offset_eV": 0.2, "interface_dipole_eV": 0.2}, "definitions": {"valence_offset_eV": "The film's valence edge less the substrate's.", "conduction_offset_eV": "The film's conduction edge less the substrate's.", "work_of_separation_J_per_m2": "The energy to part the interface into two relaxed slabs, with the film still strained.", "shortest_distance_across_A": "The shortest distance between an atom of the substrate and one of the film.", "interface_dipole_eV": "How far joining raises the film's levels against the substrate's, from where a common vacuum level puts them.", "standard_errors": "Rough allowances for tied endings, a field in a slab, charge in r²SCAN's bands or a semimetal's gap on the k-mesh. They aren't statistical, and leave out the method's own error."}, "search": ["the learned potential PET-MAD, with D3's dispersion, relaxed 32 placings, and has a work of separation of 0.49 J/m² for this one", "GeTe ends, before relaxing and in one cell of its face, in GeTe, GeTe at 3.0 Å", "TiO₂ ends, before relaxing and in one cell of its face, in O, Ti at 0.9 Å, O at 1.8 Å, O at 2.3 Å"], "other_endings": [], "bonding": "shortest distance across 2.00 Å (O–Ge, the film's atom first); contacts within 1.17 times their covalent radii and 0.7 Å of both atoms' shortest: O–Ge 1.9 per nm² at 2.00 Å", "structure": {"cell_A": [[4.204, 4.204, 0.0], [-8.407, 4.204, 0.0], [0.0, 0.0, 56.0]], "symbols": "Ge Te Ge Te Ge Te Ge Te Ge Te Ge Te Ge Te Ge Te Ge Te Ge Te Ge Te Ge Te Ge Te Ge Te Ge Te Ge Te Ge Te Ge Te Ge Te Ge Te Ge Te Ge Te Ge Te Ge Te O Ti O O Ti O O Ti O O Ti O O Ti O O Ti O O Ti O O Ti O O Ti O O Ti O O Ti O O Ti O O Ti O O Ti O O Ti O O Ti O O Ti O O Ti O O Ti O O Ti O O Ti O O Ti O O Ti O O Ti O O Ti O O Ti O O Ti O O Ti O O Ti O O Ti O O Ti O O Ti O", "substrate_atoms": 48, "positions_from_the_learned_potential_A": [[-2.1, 6.47, 7.28], [-4.2, 4.08, 7.11], [-4.21, 4.3, 9.94], [-2.1, 6.2, 10.06], [-2.1, 6.31, 13.08], [-4.2, 4.2, 13.08], [-4.2, 4.2, 16.05], [-2.1, 6.31, 16.05], [-2.1, 6.31, 19.03], [-4.2, 4.2, 19.03], [-4.2, 4.2, 22.0], [-2.1, 6.31, 22.0], [-1.92, 6.34, 25.13], [-4.2, 4.24, 24.92], [-4.35, 3.71, 28.69], [-2.15, 6.25, 27.86], [2.1, 2.27, 7.28], [-4.2, 8.29, 7.11], [-0.0, 0.09, 9.94], [-6.3, 6.2, 10.06], [2.1, 2.1, 13.08], [0.0, 0.0, 13.08], [0.0, 0.0, 16.05], [2.1, 2.1, 16.05], [2.1, 2.1, 19.03], [0.0, 0.0, 19.03], [0.0, 0.0, 22.0], [2.1, 2.1, 22.0], [-6.23, 6.12, 25.11], [-0.0, 0.06, 25.02], [-4.24, 8.14, 27.8], [-6.25, 6.28, 27.9], [-2.1, 2.27, 7.28], [0.0, 4.08, 7.11], [-0.0, 4.3, 9.94], [-2.1, 2.0, 10.06], [-2.1, 2.1, 13.08], [0.0, 4.2, 13.08], [0.0, 4.2, 16.05], [-2.1, 2.1, 16.05], [-2.1, 2.1, 19.03], [0.0, 4.2, 19.03], [0.0, 4.2, 22.0], [-2.1, 2.1, 22.0], [-2.13, 2.03, 25.23], [0.02, 4.26, 25.08], [0.04, 3.9, 27.87], [-2.06, 2.08, 28.04], [0.19, 4.74, 48.89], [-0.49, 3.32, 47.94], [1.41, 3.52, 47.17], [-1.29, 4.12, 46.52], [-0.99, 5.89, 45.67], [0.54, 2.29, 44.79], [0.02, 4.91, 44.21], [-0.48, 3.21, 43.32], [1.25, 3.68, 42.42], [-1.38, 4.2, 41.9], [-1.01, 5.83, 40.99], [0.53, 2.3, 40.09], [0.0, 4.93, 39.56], [-0.48, 3.21, 38.66], [1.25, 3.68, 37.75], [-1.38, 4.2, 37.23], [-1.01, 5.83, 36.33], [0.54, 2.28, 35.4], [0.01, 4.9, 34.83], [-0.43, 3.23, 34.03], [1.34, 3.58, 33.11], [-1.2, 4.06, 32.45], [-1.0, 5.88, 31.7], [0.65, 2.14, 30.76], [-5.06, 5.79, 48.89], [-5.74, 4.37, 47.94], [-3.84, 4.58, 47.17], [-6.55, 5.17, 46.52], [2.16, 2.74, 45.67], [-4.71, 3.34, 44.79], [-5.23, 5.96, 44.21], [-5.73, 4.26, 43.32], [-4.0, 4.73, 42.42], [-6.63, 5.26, 41.9], [2.15, 2.68, 40.99], [-4.73, 3.35, 40.09], [-5.25, 5.98, 39.56], [-5.73, 4.26, 38.66], [-4.0, 4.73, 37.75], [-6.63, 5.26, 37.23], [2.15, 2.68, 36.33], [-4.71, 3.32, 35.38], [-5.25, 5.95, 34.82], [-5.7, 4.31, 33.98], [-3.9, 4.62, 33.1], [-6.46, 5.08, 32.42], [2.13, 2.77, 31.7], [-4.43, 3.11, 30.56], [-1.91, 2.64, 48.89], [1.61, 5.42, 47.94], [-0.69, 1.42, 47.17], [-3.39, 2.02, 46.52], [-3.09, 3.79, 45.67], [2.64, 4.39, 44.79], [-2.08, 2.81, 44.21], [1.62, 5.31, 43.32], [-0.85, 1.58, 42.42], [-3.48, 2.1, 41.9], [-3.11, 3.73, 40.99], [2.63, 4.4, 40.09], [-2.1, 2.82, 39.56], [1.62, 5.31, 38.66], [-0.85, 1.58, 37.75], [-3.48, 2.1, 37.23], [-3.11, 3.73, 36.33], [2.64, 4.38, 35.4], [-2.09, 2.81, 34.82], [1.66, 5.35, 33.99], [-0.77, 1.49, 33.11], [-3.33, 1.94, 32.43], [-3.01, 3.8, 31.79], [2.84, 4.18, 30.71], [-7.17, 3.69, 48.89], [-3.64, 6.47, 47.94], [-1.74, 6.68, 47.17], [-4.44, 7.27, 46.52], [0.06, 0.64, 45.67], [-2.61, 5.44, 44.79], [-7.33, 3.86, 44.21], [-3.63, 6.36, 43.32], [-1.9, 6.84, 42.42], [-4.53, 7.36, 41.9], [0.04, 0.57, 40.99], [-2.63, 5.45, 40.09], [-7.36, 3.87, 39.56], [-3.63, 6.36, 38.66], [-1.9, 6.84, 37.75], [-4.53, 7.36, 37.23], [0.04, 0.57, 36.33], [-2.61, 5.43, 35.39], [-7.34, 3.86, 34.82], [-3.61, 6.42, 33.99], [-1.81, 6.73, 33.06], [-4.38, 7.19, 32.47], [0.04, 0.67, 31.71], [-2.43, 5.22, 30.73]], "relaxed_positions_A": [[-2.1, 6.47, 7.28], [-4.2, 4.08, 7.11], [-4.21, 4.3, 9.94], [-2.1, 6.2, 10.06], [-2.1, 6.31, 13.08], [-4.2, 4.2, 13.08], [-4.2, 4.2, 16.05], [-2.1, 6.31, 16.05], [-2.1, 6.31, 19.03], [-4.2, 4.2, 19.03], [-4.2, 4.2, 22.0], [-2.1, 6.31, 22.0], [-1.94, 6.32, 25.14], [-4.18, 4.22, 24.93], [-4.37, 3.7, 28.65], [-2.16, 6.22, 27.87], [2.1, 2.27, 7.28], [-4.2, 8.29, 7.11], [-0.0, 0.09, 9.94], [-6.3, 6.2, 10.06], [2.1, 2.1, 13.08], [0.0, 0.0, 13.08], [0.0, 0.0, 16.05], [2.1, 2.1, 16.05], [2.1, 2.1, 19.03], [0.0, 0.0, 19.03], [0.0, 0.0, 22.0], [2.1, 2.1, 22.0], [-6.23, 6.12, 25.14], [-0.01, 0.03, 25.02], [-4.26, 8.14, 27.81], [-6.28, 6.24, 27.91], [-2.1, 2.27, 7.28], [0.0, 4.08, 7.11], [-0.0, 4.3, 9.94], [-2.1, 2.0, 10.06], [-2.1, 2.1, 13.08], [0.0, 4.2, 13.08], [0.0, 4.2, 16.05], [-2.1, 2.1, 16.05], [-2.1, 2.1, 19.03], [0.0, 4.2, 19.03], [0.0, 4.2, 22.0], [-2.1, 2.1, 22.0], [-2.11, 2.04, 25.26], [0.02, 4.22, 25.07], [0.03, 3.91, 27.88], [-2.09, 2.04, 28.07], [0.21, 4.74, 48.87], [-0.47, 3.31, 47.92], [1.43, 3.52, 47.15], [-1.27, 4.11, 46.5], [-0.97, 5.89, 45.65], [0.56, 2.28, 44.77], [0.04, 4.9, 44.19], [-0.46, 3.2, 43.3], [1.27, 3.68, 42.4], [-1.36, 4.2, 41.88], [-0.99, 5.82, 40.97], [0.54, 2.29, 40.06], [0.02, 4.92, 39.54], [-0.46, 3.2, 38.63], [1.27, 3.68, 37.73], [-1.36, 4.2, 37.21], [-0.99, 5.82, 36.3], [0.53, 2.29, 35.41], [0.01, 4.91, 34.82], [-0.41, 3.23, 34.01], [1.35, 3.57, 33.11], [-1.2, 4.05, 32.43], [-1.0, 5.88, 31.69], [0.65, 2.14, 30.76], [-5.05, 5.79, 48.87], [-5.72, 4.36, 47.92], [-3.83, 4.57, 47.15], [-6.53, 5.16, 46.5], [2.18, 2.73, 45.65], [-4.7, 3.33, 44.77], [-5.21, 5.95, 44.19], [-5.71, 4.25, 43.3], [-3.99, 4.73, 42.4], [-6.61, 5.25, 41.88], [2.16, 2.67, 40.97], [-4.71, 3.34, 40.06], [-5.24, 5.97, 39.54], [-5.71, 4.25, 38.63], [-3.99, 4.73, 37.73], [-6.61, 5.25, 37.21], [2.16, 2.67, 36.3], [-4.71, 3.33, 35.4], [-5.25, 5.96, 34.82], [-5.69, 4.3, 33.96], [-3.89, 4.61, 33.1], [-6.46, 5.07, 32.41], [2.14, 2.76, 31.68], [-4.44, 3.11, 30.56], [-1.89, 2.63, 48.87], [1.63, 5.41, 47.92], [-0.67, 1.42, 47.15], [-3.37, 2.01, 46.5], [-3.08, 3.79, 45.65], [2.66, 4.38, 44.77], [-2.06, 2.8, 44.19], [1.64, 5.3, 43.3], [-0.83, 1.57, 42.4], [-3.46, 2.1, 41.88], [-3.09, 3.72, 40.97], [2.65, 4.39, 40.06], [-2.08, 2.82, 39.54], [1.64, 5.3, 38.63], [-0.83, 1.57, 37.73], [-3.46, 2.1, 37.21], [-3.09, 3.72, 36.3], [2.64, 4.39, 35.41], [-2.1, 2.82, 34.81], [1.67, 5.34, 33.97], [-0.76, 1.48, 33.11], [-3.33, 1.94, 32.43], [-3.01, 3.79, 31.76], [2.84, 4.17, 30.71], [-7.15, 3.69, 48.87], [-3.62, 6.46, 47.92], [-1.72, 6.67, 47.15], [-4.43, 7.26, 46.5], [0.08, 0.63, 45.65], [-2.59, 5.43, 44.77], [-7.32, 3.85, 44.19], [-3.61, 6.35, 43.3], [-1.88, 6.83, 42.4], [-4.51, 7.35, 41.88], [0.06, 0.57, 40.97], [-2.61, 5.44, 40.06], [-7.34, 3.87, 39.54], [-3.61, 6.35, 38.63], [-1.88, 6.83, 37.73], [-4.51, 7.35, 37.21], [0.06, 0.57, 36.3], [-2.61, 5.44, 35.41], [-7.34, 3.87, 34.82], [-3.6, 6.42, 33.97], [-1.79, 6.72, 33.07], [-4.37, 7.18, 32.46], [0.05, 0.67, 31.69], [-2.45, 5.25, 30.74]], "largest_force_eV_per_A": 0.049}, "notes_on_the_results": {"warnings": ["The slab of TiO₂ carries a field, by which its levels are put 0.22 eV lower at the interface than in its middle. The values are less sure for that.", "In r²SCAN's narrower gaps the two crystals' bands overlap, so charge that passes between them may make the offsets too small."]}, "run_times": ["structure search with the learned potential PET-MAD and D3 (144 atoms): 294 s on 16 vCPUs (AMD EPYC).", "r²SCAN+rVV10 potentials and edges of a bulk crystal in our DFT code, 2 runs (2 to 6 atoms): 3 to 4 s each on 16 vCPUs (AMD EPYC).", "HSE06 band edges of a bulk crystal in our DFT code, 2 runs (2 to 6 atoms): 5 to 6 s each on 16 vCPUs (AMD EPYC).", "r²SCAN+rVV10 relaxation of a slab in our DFT code, 3 runs (48 to 144 atoms): 39 to 356 s each on 16 vCPUs (AMD EPYC).", "r²SCAN+rVV10 single point of a slab in our DFT code, 3 runs (48 to 144 atoms): 25 to 385 s each on 16 vCPUs (AMD EPYC)."]}